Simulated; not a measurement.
{"film": "amorphous In–Ga–Zn oxide (In:Ga:Zn = 3:1:2)", "defect": "one F in place of an O", "series": "F atoms in place of O in amorphous In–Ga–Zn oxide (In:Ga:Zn = 3:1:2), from site to site", "method": "Plane-wave PAW DFT in our DFT code, at the one k-point (¼, ¼, ¼) and at the film's own fixed lattice. r²SCAN found the structures, with the middle of a smooth cutoff at 330 eV in the searches and then at 540 eV. HSE06, DD-PBE0 and HISS are single points at those structures, at 510 eV. DD-PBE0 has 1/ε∞ = 0.26 of exact exchange, by the film's calculated ε∞, and HISS is a double range-separated hybrid. An even number of electrons was relaxed without spin, and then tested for a lower magnetic state in r²SCAN, but not in the hybrids. \"HSE06, relaxed\" is no single point, but has each structure converged again in HSE06. At each charge DFT relaxed starting structures about the site. Where a first round of those gave a form of the wanted sort, with an even number of electrons, a learned potential proposed more. The lowest form of that sort was taken, which needn't be the lowest in the cell. Where hops were searched, it then settled, step by step, into any lower minimum that it reaches with its charge kept, either over less than 0.2 eV or, if that minimum is no hop away, by a way no higher than its lowest hop. The film wasn't annealed about it. At +1 it's the ion F⁻ at the chosen O's site, or within 2.5 Å of it. At −1, r²SCAN searched for a form that traps two further electrons on metals, of which one lies within 4.2 Å of that site or of the ion. Where there is none, or the level (+1/−1) lies over the conduction edge, it's a shallow donor as far as this search shows, and any such trap is at most metastable. Its starts had the ion at or beside its site, so that form and level are for an ion that has had no time to diffuse away. Parting into a neutral vacancy and a distant ion is often lower, and is estimated apart, where both were calculated. That adds the vacancy's formation energy to that of the added ion that is its cell's lowest in r²SCAN, with no interaction or barrier. Charge 0 wasn't searched, since all three traps of one electron that we tested gave it to the band in a larger cell. A hop moves the defect by over 1.5 Å, or changes which anions are bonded to each other. It keeps its charge all the way, and in r²SCAN has a barrier back of at least 0.15 eV. Ways on which the charge leaves for a band weren't aimed at, and don't count. A move of under 2.5 Å counts only if the ion both loses a metal and gains one. Changing places with an O was hardly searched. A hop may only cross the void that it's in, and leaving that can take several times as much, so the lowest doesn't show how mobile it is. Its hops were aimed at places between the film's atoms. Most leave its own site vacant, though an O may move in. Those by way of a second vacancy, which may be far lower, weren't searched. A hop's barrier is r²SCAN's highest saddle over the start, with no zero-point energy or correction for images. Where it has several, those within 0.1 eV of that one were tested too, and some lower ones, as where its prefactor is large. Its rate adds the waiting time over any of them that lengthens the wait by a quarter or more in some method. An untested one may still be the slowest. A rate is along that one way, and counts no time in any minimum but the start. A hop's end may fall further. A single hop may be undone, so these aren't the activation energies of diffusion. Climbing-image nudged elastic bands (NEBs) ran towards the likeliest neighbouring minima. A saddle was sought at each hump, and any that converged was relaxed down both sides, until saddles, or NEBs with no hump, joined the two ends, or a few rounds had run. The lowest hops found are given, with each sort of end in turn. Rates are from harmonic transition-state theory with quantum modes and no thermal expansion, times Skodje and Truhlar's tunnelling factor for a parabolic barrier. A prefactor is one saddle's rate divided by exp(−barrier/kT), so it includes the zero-point energy, which the barrier leaves out. Every method's rate has r²SCAN's prefactor, in which any other mode within 15 cm⁻¹ of zero counts as 15. The modes are the whole cell's, at the lower cutoff. Structures and charges are r²SCAN's. A way that was still unjoined after a few rounds of NEBs was dropped, unless those put it under every joined hop, in which case more were run. In, Ga and Zn count as bonded to O, F or N within 2.65, 2.35 and 2.5 Å, and to Cl within 0.35 more. Two anions are bonded within 2.1 Å, or 2.3 with Cl. A metal's count of O leaves out an added O₂. Its bond to O is broken or made if it passes that length by 0.15 Å on both sides.", "film's_making": "The film is modelled by 7 cubic, periodic and stoichiometric cells of 168 atoms, with no surface and no hydrogen of their own. A learned potential cooled each from a melt, at 10 K/ps from 1,900 to 700 K, at no pressure. 1 more of this film's cells was dropped for beginning to crystallise. r²SCAN relaxed the cells to zero pressure, though a cube keeps a shear stress of about 1 GPa, and aged them: it put a vacancy (neutral, and +2) or a proton at each O, or a hydride beside each metal atom, relaxed, undid that and relaxed again, and kept any form that was over 0.04 eV lower with no O–O or metal–metal bond. A wider search can still find lower ones. A sputtered or ALD film isn't made so, and its structure may differ.", "known_errors": "At 14 sites of seven such defects in two compositions, r²SCAN's search was repeated with about twice the starts and paths. Two, of F and Cl in an O's place, found lower starts and hadn't ended. Of the others' 14 lowest barriers, eight stayed within 0.05 eV, and six fell, by 3 to 23%, so a lower hop is often missed. Converged again in cells four times as large, in r²SCAN at the lower cutoff, 13 barriers moved by 0.06 eV (root mean square; 4% of their mean), and one of them by about 20%. Another, which moves 26 atoms, didn't converge there. At the same structures, 94 r²SCAN barriers, none of them O₂'s, differed in VASP by 0.05 eV (root mean square; 4% of their mean), and the oxide ion's by 9%. Against the RPA at the same structures, 131 barriers of F, Cl, N₂ and the oxide ion differed by 8% in r²SCAN, 4% in HSE06, 5% in DD-PBE0 and 14% in HISS (root mean squares, over their mean of 1.3 eV). These defects' prefactors weren't tested, and nor was the harmonic approximation.", "lab_check": "We know of no measured barrier or rate that is surely this defect's, so these values are unchecked.", "cell": {"atoms": "In36 Ga12 Zn24 O96", "side_Å": 12.87, "film's_density_g/cm³": 6.19}, "site": "cell 2, site 148 (In2GaZn), an O that was chosen at random, apart from its cell's others", "charges": [{"charge": "+1", "start": {"it_is": "a fluoride ion", "its_anions": [{"atom": "F", "its_metals_(and_how_many_O_each_has)": "Zn at 1.99 Å (4 O), In at 2.16 Å (5 O), In at 2.23 Å (5 O)", "Bader_charge_e": -0.79}]}, "search": "36 relaxations at neighbouring places, 27 NEBs and 25 saddles, some of which may be the same", "hops": [{"hop": "F moves to another place", "its_move_Å": 2.37, "its_metals": {"kept": "In", "lost": "InZn", "gained": "In2"}, "from_its_site_at_the_start_and_the_end_Å": [0.1, 2.4], "an_O_ends_within_1_Å_of_where_it_was": false, "saddles_on_the_way": 2, "film's_change": {"furthest_move": "F by 2.37 Å", "move_over_0.5_Å": "1 F, 13 O, 2 In, 3 Ga and 1 Zn", "bonds_broken": "8 In–O, 2 Ga–O and 3 Zn–O", "bonds_made": "5 In–O, 3 Ga–O and 2 Zn–O"}, "saddle": {"its_unstable_mode_moves_most": "F", "its_anions": [{"atom": "F", "its_metals_(and_how_many_O_each_has)": "In at 2.04 Å (5 O), Zn at 2.05 Å (3 O)", "Bader_charge_e": -0.79}], "atoms_within_3.5_Å_of_the_moving_F_xyz": "F 0.00 0.00 0.00; In -1.58 -1.21 -0.46; Zn 0.59 1.78 0.84; Ga 1.12 -1.55 1.49; O 2.28 -0.30 0.81; O 0.01 -2.50 0.34; O -1.20 2.24 0.27; O 1.20 2.33 -0.90; O -1.94 0.40 -1.96; In -0.53 2.02 -1.99; O -2.24 -0.84 1.70; In -2.46 1.41 1.72; O 0.42 -1.13 3.11; In 2.83 -1.66 -0.68; O 1.86 -1.33 -2.55; O 1.67 1.86 2.38", "imaginary_wavenumber_cm⁻¹": 93}, "end": {"it_is": "a fluoride ion", "its_anions": [{"atom": "F", "its_metals_(and_how_many_O_each_has)": "In at 2.17 Å (5 O), In at 2.23 Å (4 O), In at 2.60 Å (4 O)", "Bader_charge_e": -0.79}]}, "end_over_the_start_eV": {"r²SCAN": -0.06, "HSE06": -0.23, "DD-PBE0": -0.25, "HISS": -0.44, "HSE06, relaxed": -0.27}, "barrier_eV": {"r²SCAN": 0.61, "HSE06": 0.45, "DD-PBE0": 0.44, "HISS": 0.25, "HSE06, relaxed": 0.42}, "barrier's_range_across_methods": {"eV": 0.36, "percent_of_their_mean": 84}, "zero-point_change_eV": 0.07, "other_saddles_that_slow_it": [{"over_r²SCAN's_highest_eV": {"r²SCAN": -0.41, "HSE06": -0.24, "DD-PBE0": -0.23, "HISS": -0.01}, "imaginary_wavenumber_cm⁻¹": 104, "zero-point_change_eV": -0.01, "prefactor_THz": {"100 °C": 4.0, "250 °C": 3.9, "400 °C": 3.9}}], "rates": {"100 °C": {"prefactor_THz": 5.7, "log10_of_the_rate_per_second": {"r²SCAN": 4.5, "HSE06": 6.7, "DD-PBE0": 6.8, "HISS": 9.1, "HSE06, relaxed": 7.1}, "range_in_decades": 4.6}, "250 °C": {"prefactor_THz": 8.9, "log10_of_the_rate_per_second": {"r²SCAN": 7.1, "HSE06": 8.6, "DD-PBE0": 8.7, "HISS": 10.1, "HSE06, relaxed": 8.9}, "range_in_decades": 3.0}, "400 °C": {"prefactor_THz": 11.0, "log10_of_the_rate_per_second": {"r²SCAN": 8.5, "HSE06": 9.6, "DD-PBE0": 9.7, "HISS": 10.6, "HSE06, relaxed": 9.9}, "range_in_decades": 2.2}}, "notes": ["Its rates count the other saddle given too, while the barrier and the prefactor beside them are those of r²SCAN's highest alone. A height over it is from single points at both saddles, as the search left them, with spin tested only at a narrow gap. Relaxed HSE06 takes HSE06's.", "Much of the cell rearranges on the way, so its barrier and prefactor may depend strongly on the cell's size."]}], "barriers_of_the_other_hops_that_were_found,_in_r²SCAN_at_the_lower_cutoff_eV": [1.44, 2.05, 2.1, 2.1, 2.46], "notes": ["r²SCAN's search also met a minimum 0.68 eV under the start, with the defect 2.9 Å away and 10 of the atoms moved by over 0.5 Å."]}], "note_on_the_runs": "A run of rough relaxations has up to four, with the time of all and the steps of the longest.", "run_times": ["rough r²SCAN relaxations of a search, in our DFT code, 10 runs (168 atoms): 352 to 3,483 s each on 4 vCPUs (AMD EPYC, AMD EPYC 9755, Intel Xeon).", "rough r²SCAN bands, with their saddles and descents, in our DFT code, 27 runs (168 atoms): 460 to 8,976 s each on 4 vCPUs (AMD EPYC, AMD EPYC 9755, Intel Xeon).", "r²SCAN saddle search and single point, in our DFT code (168 atoms): 333 s on 8 vCPUs (AMD EPYC).", "single points in HSE06, DD-PBE0, HISS, with the search for lower states, in our DFT code, 2 runs (168 atoms): 39 to 43 s each on one H100.", "HSE06 saddle search and single point, in our DFT code (168 atoms): 30 s on one H100.", "r²SCAN relaxation and single point, in our DFT code (168 atoms): 278 s on 8 vCPUs (AMD EPYC).", "HSE06 relaxation and single point, in our DFT code (168 atoms): 24 s on one H100.", "the whole cell's rough r²SCAN force constants, by finite differences, in our DFT code, 3 runs (168 atoms): 196 to 206 s each on one H100.", "single points in r²SCAN, HSE06, DD-PBE0, HISS, with the search for lower states, in our DFT code, 2 runs (168 atoms): 42 to 51 s each on one H100."]}